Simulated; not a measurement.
{"material": "F-43m GaP(110) on P-4m2 AlInP₂(100) [zincblende (110)]", "family": "junctions of semiconductors and insulators", "design": {"substrate": "AlInP2", "film": "GaP", "fit": 1}, "method": "One abrupt interface between two stoichiometric slabs in vacuum, at 0 K, with the film strained to the substrate. Indices are on the axes of each space group's standard setting. Each crystal was relaxed beforehand in r²SCAN+rVV10 in VASP. The learned potential PET-MAD ranked its faces and endings, and with D3 chose the arrangement, and but for magnetic metals and some other magnets set the film's thinning and inner displacements and each slab's far face, which DFT holds as they are. r²SCAN+rVV10 in our DFT code (PAW, 480 eV, dipole correction) relaxed up to 6 Å on each side of the interface, and the same atoms of each slab alone, for up to three pairs of endings. The values are those of the pair with the highest work of separation less the cost of its two cuts, which is the potential's less what the bare slabs gain in DFT. Band edges are those of the unstrained bulk crystals in HSE06, plus any spin–orbit shift from r²SCAN in VASP, lined up by the atoms' potentials in each slab's middle, and followed to the interface along any field there.", "check_against_measurements": {"summary": "The valence offsets were compared with published measurements on 103 pairs, whatever face was measured, and the conduction offsets on 40, many of them derived from measured gaps. They were 0.91 and 0.93 eV off (root mean square). Half of the valence offsets were within 0.38 eV, but 19 missed by over 1 eV, and the worst by 3.9 eV. Sorted afterwards, those with a face that is said to be made neutral by a partly filled plane, or with a warning of a field, did no better than predicting no change, and those with a gap of over 6 eV were about 1.2 eV off. The work and the dipole are unchecked. About a fifth of the library was added after this comparison: most of its magnets, ordered alloys and semimetals, every crystal of over 24 atoms, and those with Pr, Nd or a noble gas.", "properties": {"valence offset": {"bar": "missed, with a mean error in a change of 0.92 eV, against a bar of 0.35 and 1.76 for predicting no change", "least_change_taken_as_resolved": "0.95 eV"}, "conduction offset": {"bar": "missed, with a mean error in a change of 0.70 eV, against a bar of 0.35 and 1.42 for predicting no change", "least_change_taken_as_resolved": "0.95 eV"}}}, "known_limit": "Our DFT code often warns that a k-mesh, which is shifted off Γ, lacks the crystal's symmetry. For 107 bulk crystals with that warning, the HSE06 gaps were within 0.1 eV of VASP's. Its effect on the slabs is untested.", "warnings": ["Under this face, AlInP₂'s ordered cell has planes with unlike shares of In and Al, where a random alloy's are alike. So its bare levels and the values belong to this ordering and ending, and needn't be the alloy's.", "AlInP₂ is a small ordered cell, which stands for a crystal whose mixed atoms are usually disordered. Its gap and band edges may differ from a random one's by a few tenths of an eV.", "Nothing tests how far the two crystals would react in time, or whether this interface could be grown. Other faces, endings or oxygen contents can give very different values."], "substrate": {"formula": "AlInP2", "space_group": "P-4m2", "lattice_lengths_A": [4.0, 4.0, 5.688], "face": "(100)", "cells_in_the_ending": 1, "outer_planes_before_relaxing": "AlP, InP at 2.0 Å", "on_the_relaxed_bare_face": "each element's outermost atom lies at a depth of 0.0 Å for P, 0.7 Å for Al and 2.1 Å for In", "hse06_gap_eV": 2.19, "r2scan_rvv10_gap_without_spin_orbit_coupling_eV": 1.84, "spin_orbit_coupling_included": true, "bare_ionisation_energy_eV": 5.96, "bare_electron_affinity_eV": 3.77}, "film": {"formula": "GaP", "space_group": "F-43m", "lattice_lengths_A": [5.434, 5.434, 5.434], "face": "(110)", "cells_in_the_ending": 1, "outer_planes_before_relaxing": "GaP, GaP at 1.9 Å", "on_the_relaxed_bare_face": "each element's outermost atom lies at a depth of 0.0 Å for P and 0.6 Å for Ga", "note": "The lattice lengths are the unstrained crystal's, and the bare levels the strained film's.", "hse06_gap_eV": 2.21, "r2scan_rvv10_gap_without_spin_orbit_coupling_eV": 1.79, "spin_orbit_coupling_included": true, "bare_ionisation_energy_eV": 5.87, "bare_electron_affinity_eV": 3.65}, "fit": "1 cell of GaP(110) on 1 of AlInP₂(100), with [1-10] along [010], in 22.7 Å² and 40 atoms; the film is strained by +4.7% and +4.1% in the plane and −1.9% along its normal", "values": {"valence_offset_eV": 0.15, "conduction_offset_eV": 0.17, "work_of_separation_J_per_m2": 2.1, "shortest_distance_across_A": 2.37, "interface_dipole_eV": 0.05, "alignment": "between types I and II, as the two valence edges are nearly level"}, "standard_errors": {}, "definitions": {"valence_offset_eV": "The film's valence edge less the substrate's.", "conduction_offset_eV": "The film's conduction edge less the substrate's.", "work_of_separation_J_per_m2": "The energy to part the interface into two relaxed slabs, with the film still strained.", "shortest_distance_across_A": "The shortest distance between an atom of the substrate and one of the film.", "interface_dipole_eV": "How far joining raises the film's levels against the substrate's, from where a common vacuum level puts them."}, "search": ["the learned potential PET-MAD, with D3's dispersion, relaxed 32 placings of 2 pairs of endings, and has a work of separation of 2.06 J/m² for this one", "AlInP₂ ends, before relaxing and in one cell of its face, in AlP, InP at 2.0 Å", "GaP ends, before relaxing and in one cell of its face, in GaP, GaP at 1.9 Å", "AlInP₂'s indices are on its ordered cell's axes, and its (100) is the (110) face of its parent zincblende"], "other_endings": ["in the same DFT with AlInP₂ ending in InP, AlP at 2.0 Å, which ranks 0.21 J/m² behind: valence offset +0.16 eV, conduction offset +0.19 eV, dipole +0.25 eV and work of separation 1.89 J/m², with a bare ionisation energy of 5.78 eV for AlInP₂ and Ga–P nearest across (its joined cell's furthest atom, of P, moved 0.08 Å)"], "bonding": "shortest distance across 2.37 Å (Ga–P, the film's atom first); contacts within 1.17 times their covalent radii and 0.7 Å of both atoms' shortest: Ga–P 4.4 per nm² at 2.37 Å, P–Al 4.4 per nm² at 2.39 Å", "structure": {"cell_A": [[4.0, 0.0, 0.0], [0.0, 5.688, 0.0], [0.0, 0.0, 50.4]], "symbols": "In P Al P In P Al P In P Al P In P Al P In P Al P Ga P Ga P Ga P Ga P Ga P Ga P Ga P Ga P Ga P Ga P", "substrate_atoms": 20, "positions_from_the_learned_potential_A": [[3.99, 5.27, 7.24], [1.99, 3.94, 6.66], [2.0, 2.82, 8.74], [4.0, 1.53, 8.79], [0.0, 5.67, 10.83], [2.0, 4.11, 10.79], [2.0, 2.84, 12.8], [0.0, 1.55, 12.8], [0.0, 0.0, 14.8], [2.0, 4.14, 14.8], [2.0, 2.84, 16.8], [0.0, 1.55, 16.8], [0.0, 0.0, 18.8], [2.0, 4.14, 18.8], [2.0, 2.84, 20.79], [4.0, 1.55, 20.81], [0.0, 0.01, 22.83], [2.0, 4.13, 22.77], [2.0, 2.87, 24.78], [4.0, 1.54, 24.85], [2.0, 2.52, 43.17], [0.0, 1.4, 43.74], [0.01, 0.05, 41.78], [2.01, 4.37, 41.73], [2.0, 2.89, 39.83], [0.0, 1.49, 39.85], [4.0, 0.06, 37.96], [2.0, 4.36, 37.96], [2.0, 2.9, 36.07], [4.0, 1.51, 36.08], [4.0, 0.06, 34.19], [2.0, 4.36, 34.19], [2.0, 2.9, 32.3], [4.0, 1.51, 32.3], [0.0, 0.06, 30.43], [2.0, 4.36, 30.42], [2.0, 2.91, 28.54], [0.0, 1.52, 28.56], [0.0, 0.05, 26.7], [2.0, 4.37, 26.64]], "relaxed_positions_A": [[3.99, 5.27, 7.24], [1.99, 3.94, 6.66], [2.0, 2.82, 8.74], [4.0, 1.53, 8.79], [0.0, 5.67, 10.83], [2.0, 4.11, 10.79], [2.0, 2.84, 12.8], [0.0, 1.55, 12.8], [0.0, 0.0, 14.8], [2.0, 4.14, 14.8], [2.0, 2.84, 16.8], [0.0, 1.55, 16.8], [0.0, 0.0, 18.8], [2.0, 4.14, 18.8], [2.0, 2.84, 20.79], [4.0, 1.54, 20.81], [-0.0, 0.01, 22.83], [2.0, 4.14, 22.78], [2.0, 2.87, 24.79], [4.0, 1.54, 24.86], [2.0, 2.52, 43.21], [0.01, 1.4, 43.78], [0.01, 0.05, 41.82], [2.01, 4.37, 41.76], [2.0, 2.89, 39.86], [0.0, 1.49, 39.88], [4.0, 0.06, 37.99], [2.0, 4.36, 37.99], [2.0, 2.9, 36.11], [4.0, 1.51, 36.11], [4.0, 0.06, 34.22], [2.0, 4.36, 34.22], [2.0, 2.9, 32.34], [4.0, 1.51, 32.34], [0.0, 0.06, 30.45], [2.0, 4.36, 30.45], [2.0, 2.9, 28.55], [0.0, 1.52, 28.58], [0.0, 0.05, 26.71], [2.0, 4.37, 26.66]], "largest_force_eV_per_A": 0.014}, "run_times": ["structure search with the learned potential PET-MAD and D3 (40 atoms): 99 s on 16 vCPUs (Intel Xeon).", "r²SCAN+rVV10 potentials and edges of a bulk crystal in our DFT code, 2 runs (2 to 4 atoms): 3 to 5 s each on 16 vCPUs (AMD EPYC).", "HSE06 band edges of a bulk crystal in our DFT code, 2 runs (2 to 4 atoms): 7 to 8 s each on 16 vCPUs (AMD EPYC, Intel Xeon).", "r²SCAN+rVV10 relaxation of a slab in our DFT code, 5 runs (20 to 40 atoms): 20 to 56 s each on 16 vCPUs (AMD EPYC).", "r²SCAN+rVV10 single point of a slab in our DFT code, 5 runs (20 to 40 atoms): 9 to 37 s each on 16 vCPUs (AMD EPYC)."]}